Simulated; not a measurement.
{"film": "amorphous In–Ga–Zn oxide (In:Ga:Zn = 3:2:1)", "defect": "one added O", "series": "Added O atoms in amorphous In–Ga–Zn oxide (In:Ga:Zn = 3:2:1), from site to site", "method": "Plane-wave PAW DFT in our DFT code, at the one k-point (¼, ¼, ¼) and at the film's own fixed lattice. r²SCAN found the structures, with the middle of a smooth cutoff at 330 eV in the searches and then at 540 eV. HSE06, DD-PBE0 and HISS are single points at those structures, at 510 eV. DD-PBE0 has 1/ε∞ = 0.267 of exact exchange, by the film's calculated ε∞, and HISS is a double range-separated hybrid. An even number of electrons was relaxed without spin, and then tested for a lower magnetic state in r²SCAN, but in the hybrids only at a peroxide's saddles with a narrow gap. \"HSE06, relaxed\" is no single point, but has each structure converged again in HSE06. At each charge DFT relaxed starting structures about the site. Where a first round of those gave a form of the wanted sort, with an even number of electrons, a learned potential proposed more. The lowest form of that sort was taken, which needn't be the lowest in the cell. Where hops were searched, it then settled, step by step, into any lower minimum that it reaches with its charge kept, either over less than 0.2 eV or, if that minimum is no hop away, by a way no higher than its lowest hop. The film wasn't annealed about it. At −2 the added O is an oxide ion like the rest, and is taken to be the one that is left over when all O are matched to the perfect film's sites by the least movement. At 0 two O are bonded, as a peroxide. The first starts lay within about 3.5 Å of the chosen O, and were followed wherever they relaxed to. The charge −1, which has one hole within 4.2 Å of the added O, was searched from their forms. A single hole counts as trapped if two atoms have at least 0.45 of its spin in r²SCAN, by Hirshfeld's moments. r²SCAN tends to spread a hole, and to distort the film too little about it. It may find none where a hybrid would, and the hybrids' single points may bind one too weakly. That, or a missed form, would make the correlation energy U too low. So a hole was also relaxed in HSE06 directly, with the metals pushed back from one O near the defect, and the spin set there. It began from r²SCAN's lowest minimum, or from the form with no hole, and r²SCAN's starts may include its result. In \"HSE06, relaxed\", levels and comparisons between sites take the lower of the two forms, unless that hole went over 4.2 Å away. Where it's over 0.1 eV the lower, those comparisons leave out the other methods' values that involve this charge, as a film's means always do. They leave out those values in every method where HSE06's hole didn't stay at the defect, and r²SCAN's lies over 0.2 eV above one that spread or went elsewhere. A hop moves the defect by over 1.5 Å, or changes which anions are bonded to each other. It keeps its charge all the way, and in r²SCAN has a barrier back of at least 0.15 eV. Ways on which the charge leaves for a band weren't aimed at, and don't count. An oxide ion often moves by pushing on the next, so any O within 3 Å of it may make that move. But where the spare's own place moves no more than 1.5 Å, it's called a rearrangement, and isn't ranked among the ion's hops. A peroxide's paths were searched without spin, so a lower one on which its two holes part would be missed. A hop's barrier is r²SCAN's highest saddle over the start, with no zero-point energy or correction for images. Where it has several, those within 0.1 eV of that one were tested too, and some lower ones, as where its prefactor is large. So was every saddle at which a peroxide's bond is over 1.6 Å long, or shared with a third O, as the hybrids raise those. Its rate adds the waiting time over any of them that lengthens the wait by a quarter or more in some method. An untested one may still be the slowest. A rate is along that one way, and counts no time in any minimum but the start. A hop's end may fall further. A single hop may be undone, so these aren't the activation energies of diffusion. Climbing-image nudged elastic bands (NEBs) ran towards the likeliest neighbouring minima. A saddle was sought at each hump, and any that converged was relaxed down both sides, until saddles, or NEBs with no hump, joined the two ends, or a few rounds had run. The lowest hops found are given, with each sort of end in turn. Rates are from harmonic transition-state theory with quantum modes and no thermal expansion, times Skodje and Truhlar's tunnelling factor for a parabolic barrier. A prefactor is one saddle's rate divided by exp(−barrier/kT), so it includes the zero-point energy, which the barrier leaves out. Every method's rate has r²SCAN's prefactor, in which any other mode within 15 cm⁻¹ of zero counts as 15. The modes are the whole cell's, at the lower cutoff. Structures and charges are r²SCAN's. A way that was still unjoined after a few rounds of NEBs was dropped, unless those put it under every joined hop, in which case more were run. In, Ga and Zn count as bonded to O, F or N within 2.65, 2.35 and 2.5 Å, and to Cl within 0.35 more. Two anions are bonded within 2.1 Å, or 2.3 with Cl. A metal's count of O leaves out an added O₂. Its bond to O is broken or made if it passes that length by 0.15 Å on both sides.", "film's_making": "The film is modelled by 8 cubic, periodic and stoichiometric cells of 174 atoms, with no surface and no hydrogen of their own. A learned potential cooled each from a melt, at 10 K/ps from 1,900 to 700 K, at no pressure. r²SCAN relaxed the cells to zero pressure, though a cube keeps a shear stress of about 1 GPa, and aged them: it put a vacancy (neutral, and +2) or a proton at each O, or a hydride beside each metal atom, relaxed, undid that and relaxed again, and kept any form that was over 0.04 eV lower with no O–O or metal–metal bond. A wider search can still find lower ones. A sputtered or ALD film isn't made so, and its structure may differ.", "known_errors": "At 14 sites of seven such defects in two compositions, r²SCAN's search was repeated with about twice the starts and paths. Two, of F and Cl in an O's place, found lower starts and hadn't ended. Of the others' 14 lowest barriers, eight stayed within 0.05 eV, and six fell, by 3 to 23%, so a lower hop is often missed. Converged again in cells four times as large, in r²SCAN at the lower cutoff, 13 barriers moved by 0.06 eV (root mean square; 4% of their mean), and one of them by about 20%. Another, which moves 26 atoms, didn't converge there. At the same structures, 94 r²SCAN barriers, none of them O₂'s, differed in VASP by 0.05 eV (root mean square; 4% of their mean), and the oxide ion's by 9%. Against the RPA at the same structures, 131 barriers of F, Cl, N₂ and the oxide ion differed by 8% in r²SCAN, 4% in HSE06, 5% in DD-PBE0 and 14% in HISS (root mean squares, over their mean of 1.3 eV). But 31 of a peroxide were on average 5% under the RPA's in r²SCAN, and 28% over it in HSE06, 33% in DD-PBE0 and 55% in HISS. These defects' prefactors weren't tested, and nor was the harmonic approximation.", "lab_check": "We know of no measured barrier or rate that is surely this defect's, so these values are unchecked.", "cell": {"atoms": "In36 Ga24 Zn12 O102", "side_Å": 13.07, "film's_density_g/cm³": 6.15}, "site": "cell 7, site 80, an O that was chosen at random, apart from its cell's others", "charges": [{"charge": "−2", "start": {"it_is": "an oxide ion", "its_anions": [{"atom": "O", "its_metals_(and_how_many_O_each_has)": "Ga at 1.80 Å (4 O), In at 2.11 Å (5 O), In at 2.55 Å (5 O)", "Bader_charge_e": -1.26}]}, "other_charges'_lowest_forms,_with_electrons_at_the_conduction_edge": {"0": {"away_Å": 2.1, "over_this_start,_with_that_move_but_no_barrier_eV": {"r²SCAN": 0.89, "HSE06": 1.14, "DD-PBE0": 1.88, "HISS": 2.05, "HSE06, relaxed": 1.2}}, "−1": {"away_Å": 2.9, "over_this_start,_with_that_move_but_no_barrier_eV": {"r²SCAN": 0.61, "HSE06": 0.96, "DD-PBE0": 1.34, "HISS": 1.5, "HSE06, relaxed": 1.0}}}, "search": "22 relaxations at neighbouring places, 18 NEBs and 22 saddles, some of which may be the same", "hops": [{"hop": "the spare oxide ion moves on", "the_spare's_place_moves,_whichever_O_takes_it,_by_Å": 1.55, "saddles_on_the_way": 4, "film's_change": {"furthest_move": "O by 1.55 Å", "move_over_0.5_Å": "5 O and 3 In", "bonds_broken": "5 In–O and 1 Ga–O", "bonds_made": "5 In–O and 1 Ga–O"}, "saddle": {"its_unstable_mode_moves_most": "O", "moving_O's_metals": "Ga at 1.91 Å (4 O), In at 2.22 Å (5 O), In at 2.50 Å (6 O), In at 2.59 Å (5 O)", "atoms_within_3.5_Å_of_the_moving_O_xyz": "O 0.00 0.00 0.00; Ga -0.40 -1.74 -0.67; In 1.52 1.43 0.76; In -0.87 -0.95 2.14; In -0.71 1.87 -1.64; O -0.08 1.69 2.03; O 0.69 -1.62 -2.16; O -2.59 -0.33 1.08; O -1.96 -1.23 -1.64; O -0.35 -2.69 0.93; O 1.22 2.48 -1.05; O -2.58 1.71 -0.68; O 3.18 0.18 0.55; Ga -3.16 -0.12 -0.73; In -2.15 1.86 1.58", "imaginary_wavenumber_cm⁻¹": 118}, "end": {"it_is": "an oxide ion", "its_anions": [{"atom": "O", "its_metals_(and_how_many_O_each_has)": "Ga at 1.88 Å (4 O), In at 2.15 Å (5 O), In at 2.17 Å (5 O)", "Bader_charge_e": -1.31}]}, "end_over_the_start_eV": {"r²SCAN": 0.14, "HSE06": 0.19, "DD-PBE0": 0.2, "HISS": 0.3, "HSE06, relaxed": 0.2}, "barrier_eV": {"r²SCAN": 0.42, "HSE06": 0.46, "DD-PBE0": 0.47, "HISS": 0.56, "HSE06, relaxed": 0.47}, "barrier's_range_across_methods": {"eV": 0.14, "percent_of_their_mean": 29}, "zero-point_change_eV": -0.02, "rates": {"100 °C": {"prefactor_THz": 1.3, "log10_of_the_rate_per_second": {"r²SCAN": 6.5, "HSE06": 5.9, "DD-PBE0": 5.7, "HISS": 4.6, "HSE06, relaxed": 5.7}, "range_in_decades": 1.9}, "250 °C": {"prefactor_THz": 1.2, "log10_of_the_rate_per_second": {"r²SCAN": 8.1, "HSE06": 7.6, "DD-PBE0": 7.5, "HISS": 6.7, "HSE06, relaxed": 7.5}, "range_in_decades": 1.4}, "400 °C": {"prefactor_THz": 1.2, "log10_of_the_rate_per_second": {"r²SCAN": 8.9, "HSE06": 8.6, "DD-PBE0": 8.5, "HISS": 7.9, "HSE06, relaxed": 8.5}, "range_in_decades": 1.0}}}, {"hop": "the spare oxide ion moves on", "the_spare's_place_moves,_whichever_O_takes_it,_by_Å": 2.59, "saddles_on_the_way": 2, "film's_change": {"furthest_move": "O by 2.59 Å", "move_over_0.5_Å": "6 O, 1 Ga and 1 In", "bonds_broken": "1 In–O", "bonds_made": "3 In–O, 1 Ga–O and 1 Zn–O"}, "saddle": {"its_unstable_mode_moves_most": "O", "moving_O's_metals": "Ga at 1.77 Å (4 O), Ga at 1.92 Å (5 O)", "atoms_within_3.5_Å_of_the_moving_O_xyz": "O 0.00 0.00 0.00; Ga -0.87 0.83 -1.31; Ga -0.21 -1.77 -0.71; O -1.42 -0.87 -1.98; O -0.18 0.10 2.60; O 1.67 -2.15 -0.52; Zn 2.48 -1.12 0.94; O 0.40 1.53 -2.49; O -1.38 -2.57 0.46; In -0.74 -1.89 2.37; In -1.27 1.85 2.29; O 2.61 0.56 1.92", "imaginary_wavenumber_cm⁻¹": 80}, "end": {"it_is": "an oxide ion", "its_anions": [{"atom": "O", "its_metals_(and_how_many_O_each_has)": "Ga at 1.83 Å (4 O), Ga at 1.89 Å (5 O), Zn at 2.21 Å (5 O)", "Bader_charge_e": -1.27}]}, "end_over_the_start_eV": {"r²SCAN": 0.75, "HSE06": 0.77, "DD-PBE0": 0.77, "HISS": 0.84, "HSE06, relaxed": 0.78}, "barrier_eV": {"r²SCAN": 0.9, "HSE06": 0.92, "DD-PBE0": 0.92, "HISS": 0.97, "HSE06, relaxed": 0.93}, "barrier's_range_across_methods": {"eV": 0.06, "percent_of_their_mean": 7}, "zero-point_change_eV": 0.01, "rates": {"100 °C": {"prefactor_THz": 0.53, "log10_of_the_rate_per_second": {"r²SCAN": -0.5, "HSE06": -0.7, "DD-PBE0": -0.6, "HISS": -1.3, "HSE06, relaxed": -0.8}, "range_in_decades": 0.9}, "250 °C": {"prefactor_THz": 0.54, "log10_of_the_rate_per_second": {"r²SCAN": 3.1, "HSE06": 2.9, "DD-PBE0": 2.9, "HISS": 2.4, "HSE06, relaxed": 2.8}, "range_in_decades": 0.6}, "400 °C": {"prefactor_THz": 0.55, "log10_of_the_rate_per_second": {"r²SCAN": 5.0, "HSE06": 4.9, "DD-PBE0": 4.9, "HISS": 4.5, "HSE06, relaxed": 4.8}, "range_in_decades": 0.5}}}], "barriers_of_the_other_hops_that_were_found,_in_r²SCAN_at_the_lower_cutoff_eV": [1.05, 2.38]}, {"charge": "0", "start": {"it_is": "a peroxide ion", "bonds": ["O–O at 1.467 Å"], "its_anions": [{"atom": "O", "its_metals_(and_how_many_O_each_has)": "Ga at 1.86 Å (4 O), In at 2.18 Å (6 O)", "Bader_charge_e": -0.72}, {"atom": "O", "its_metals_(and_how_many_O_each_has)": "Ga at 2.16 Å (5 O), In at 2.17 Å (6 O)", "Bader_charge_e": -0.67}]}, "other_charges'_lowest_forms,_with_electrons_at_the_conduction_edge": {"−1": {"away_Å": 1.4, "over_this_start,_with_that_move_but_no_barrier_eV": {"r²SCAN": -0.28, "HSE06": -0.17, "DD-PBE0": -0.54, "HISS": -0.54, "HSE06, relaxed": -0.2}}, "−2": {"away_Å": 2.1, "over_this_start,_with_that_move_but_no_barrier_eV": {"r²SCAN": -0.89, "HSE06": -1.14, "DD-PBE0": -1.88, "HISS": -2.05, "HSE06, relaxed": -1.2}}}, "search": "36 relaxations at neighbouring places, 17 NEBs and 20 saddles, some of which may be the same", "hops": [{"hop": "the O–O bond passes to another pair of O", "saddles_on_the_way": 2, "film's_change": {"furthest_move": "O by 2.37 Å", "move_over_0.5_Å": "2 O", "bonds_broken": "2 Ga–O", "bonds_made": "3 In–O and 1 Ga–O"}, "saddle": {"its_unstable_mode_moves_most": "O", "bonds": ["O–O at 1.880 Å", "O–O at 1.916 Å"], "its_anions": [{"atom": "O", "its_metals_(and_how_many_O_each_has)": "In at 2.22 Å (6 O), In at 2.63 Å (7 O)", "Bader_charge_e": -0.63}, {"atom": "O", "its_metals_(and_how_many_O_each_has)": "Ga at 1.87 Å (4 O), Zn at 2.07 Å (4 O), In at 2.16 Å (6 O)", "Bader_charge_e": -1.03}, {"atom": "O", "its_metals_(and_how_many_O_each_has)": "Ga at 1.85 Å (4 O), In at 2.19 Å (7 O), In at 2.41 Å (6 O)", "Bader_charge_e": -1.06}], "moving_O's_metals": "In at 2.22 Å (6 O), In at 2.63 Å (7 O)", "atoms_within_3.5_Å_of_the_moving_O_xyz": "O 0.00 0.00 0.00; O 1.80 -0.06 0.55; O -1.73 -0.19 -0.81; In 0.38 0.01 2.19; Zn 1.71 -1.79 -0.59; In -2.12 1.43 0.61; Ga 2.71 1.56 0.33; O 0.65 -2.12 -2.24; O -1.16 1.55 2.50; In -2.34 -2.05 0.61; Ga -1.82 0.22 -2.60; O -1.50 -1.50 2.52; O 1.97 2.52 -1.03", "imaginary_wavenumber_cm⁻¹": 273}, "end": {"it_is": "a peroxide ion", "bonds": ["O–O at 1.513 Å"], "its_anions": [{"atom": "O", "its_metals_(and_how_many_O_each_has)": "Ga at 1.92 Å (5 O), Zn at 2.01 Å (4 O)", "Bader_charge_e": -0.74}, {"atom": "O", "its_metals_(and_how_many_O_each_has)": "In at 2.06 Å (5 O), Ga at 2.24 Å (5 O), In at 2.63 Å (7 O)", "Bader_charge_e": -0.69}]}, "end_over_the_start_eV": {"r²SCAN": 0.63, "HSE06": 0.75, "DD-PBE0": 0.76, "HISS": 0.86, "HSE06, relaxed": 0.75}, "barrier_eV": {"r²SCAN": 1.39, "HSE06": 1.83, "DD-PBE0": 1.88, "HISS": 2.25, "HSE06, relaxed": 1.85}, "barrier's_range_across_methods": {"eV": 0.85, "percent_of_their_mean": 46}, "zero-point_change_eV": -0.08, "rates": {"100 °C": {"prefactor_THz": 61.0, "log10_of_the_rate_per_second": {"r²SCAN": -5.0, "HSE06": -11.0, "DD-PBE0": -11.7, "HISS": -16.6, "HSE06, relaxed": -11.2}, "range_in_decades": 11.5}, "250 °C": {"prefactor_THz": 41.0, "log10_of_the_rate_per_second": {"r²SCAN": 0.2, "HSE06": -4.0, "DD-PBE0": -4.5, "HISS": -8.0, "HSE06, relaxed": -4.2}, "range_in_decades": 8.2}, "400 °C": {"prefactor_THz": 35.0, "log10_of_the_rate_per_second": {"r²SCAN": 3.1, "HSE06": -0.2, "DD-PBE0": -0.6, "HISS": -3.3, "HSE06, relaxed": -0.3}, "range_in_decades": 6.4}}}], "barriers_of_the_other_hops_that_were_found,_in_r²SCAN_at_the_lower_cutoff_eV": [1.47, 1.53, 1.54, 1.58, 2.03, 2.03], "notes": ["In r²SCAN, HSE06, DD-PBE0, HISS and relaxed HSE06, another charge's lowest form lies under the top of every hop that was found, so it may sooner change its charge in a film that has free electrons. Doing so in place may take more."]}], "note_on_the_runs": "A run of rough relaxations has up to four, with the time of all and the steps of the longest.", "run_times": ["rough r²SCAN relaxations of a search, in our DFT code, 15 runs (175 atoms): 384 to 994 s each on 4 vCPUs (AMD EPYC, AMD EPYC 9755).", "rough r²SCAN bands, with their saddles and descents, in our DFT code, 35 runs (175 atoms): 432 to 4,546 s each on 4 vCPUs (AMD EPYC, AMD EPYC 9755, Intel Xeon).", "r²SCAN saddle search and single point, in our DFT code, 3 runs (175 atoms): 297 to 471 s each on 8 vCPUs (Intel Xeon).", "single points in HSE06, DD-PBE0, HISS, with the search for lower states, in our DFT code, 6 runs (175 atoms): 842 to 2,189 s each on 16 vCPUs (AMD EPYC, Intel Xeon, Intel Xeon Platinum 8375C).", "HSE06 saddle search and single point, in our DFT code, 3 runs (175 atoms): 1,197 to 1,586 s each on 16 vCPUs (AMD EPYC 9755, Intel Xeon, Intel Xeon Platinum 8488C).", "r²SCAN relaxation and single point, in our DFT code, 3 runs (175 atoms): 346 to 641 s each on 8 vCPUs (Intel Xeon).", "HSE06 relaxation and single point, in our DFT code, 3 runs (175 atoms): 370 to 781 s each on 16 vCPUs (AMD EPYC, Intel Xeon, Intel Xeon 6975P-C).", "the whole cell's rough r²SCAN force constants, by finite differences, in our DFT code, 5 runs (175 atoms): 199 to 249 s each on one H100."]}